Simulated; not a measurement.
{"formula": "CsRaVSe4", "space_group": "P2_1/m", "property": "Bader charges", "method": {"name": "r²SCAN+rVV10, with Bader's analysis of the density", "program": "our DFT code", "known_error": "In our tests on over 100 crystals, our DFT code's and VASP's mean charges of an element differed by 0.01 e in the median, and by about 0.3 e at most, in perchlorates, where our DFT code's match a calculation with all the electrons."}, "notes": ["Sites are numbered by element in the order of the structure's list, and are given only where an element's atoms differ by 0.05 e or more.", "A Bader charge is not an oxidation state: in a salt it's usually smaller, and in an alloy it also counts how the atoms share the space.", "Our own script averages the atoms' charges, and gives any maximum of the density on a bond between two like atoms of a non-metal or metalloid to those atoms.", "The values leave out spin–orbit coupling.", "The remaining notes are on the crystal's structure and ground state.", "Nearly all the compounds of Ra from which the hull is built are copies of like elements' compounds, so a missing competing phase is likelier than usual.", "The gap in r²SCAN+rVV10 is typically 20 to 30% too narrow, by our tests."], "structure": {"cell": {"a": 6.888, "b": 7.154, "c": 10.141, "beta": 110.07}, "sites": [["Cs", "2e", 0.1539, 0.25, 0.404], ["Ra", "2e", 0.2823, 0.25, 0.974], ["V", "2e", 0.6608, 0.25, 0.7855], ["Se", "2e", 0.8267, 0.25, 0.0267], ["Se", "2e", 0.8865, 0.25, 0.6689], ["Se", "4f", 0.4537, 0.5039, 0.7282]], "relaxed_in": "r²SCAN+rVV10", "starting_structure": "a guess, made by putting other elements into another crystal's structure, with its cell estimated from like compounds, by learned potentials and a fit to DFT's volumes"}, "values": {"mean_charges_e": {"Cs": 0.82, "Ra": 1.5, "V": 1.43, "Se": -0.93}, "charges_of_unlike_sites_e": {"Se1": -1.06, "Se2": -0.9, "Se3": -0.89}, "mean_basin_volumes_Å3": {"Cs": 38.4, "Ra": 31.1, "V": 10.7, "Se": 38.6}}, "ground_state": {"method": "r²SCAN+rVV10", "program": "our DFT code", "energy_above_hull_meV_per_atom": 0, "magnetic_order": "none"}, "run_times": {"this_property": ["Our DFT code, r²SCAN+rVV10 single point with Bader charges (14 atoms, 90 k-points): 37 s on 16 vCPUs (Intel Xeon)."]}}